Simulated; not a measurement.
{"formula": "Ti(TeO3)2", "space_group": "P2_1/c", "property": "elastic stiffness", "method": {"name": "r²SCAN, from the stresses under strains of about 1% with the atoms relaxed, at 0 K", "program": "dft", "known_error": "In our tests of r²SCAN on semiconductors and insulators without moments, the bulk modulus was typically 6% from the measured one (167 crystals), and the shear modulus 4%, mostly too high (57)."}, "notes": ["The constants are the independent ones, in Voigt's notation, with x along a and y in the plane of a and b.", "The first three moduli are a polycrystal's, as Hill's means of Reuss's and Voigt's bounds, and they give the sound speeds and the Debye temperature. The hydrostatic bulk modulus is a single crystal's, in the limit of zero pressure. The minimum conductivity is Cahill's estimate of what vibrations alone would carry in the same solid fully disordered, at high temperature, and isn't the crystal's.", "An elastically stable crystal can still have unstable vibrations.", "The values leave out spin–orbit coupling.", "The remaining notes are on the crystal's structure and ground state.", "The gap in r²SCAN is typically 20 to 30% too narrow, by our tests."], "caution": "Some of these results are doubtful; see the notes after them.", "values": {"bulk_modulus_GPa": 41.5, "shear_modulus_GPa": 26.3, "young_modulus_GPa": 65.2, "poisson_ratio": 0.24, "elastically_stable": true, "elastic_constants_GPa": {"C11": 92.8, "C12": 32.2, "C13": 18.6, "C22": 91.8, "C23": 46.3, "C33": 49.5, "C44": 44.6, "C55": 29.4, "C66": 40.5, "C15": 20.5, "C25": 22.6, "C35": 7.8, "C46": 19.0}, "density_g_per_cm3": 4.8, "hydrostatic_bulk_modulus_GPa": 35.3, "bulk_modulus_bounds_GPa": [35.3, 47.6], "shear_modulus_bounds_GPa": [20.6, 32.0], "universal_anisotropy_index": 3.1, "bulk_over_shear_modulus": 1.58, "young_moduli_along_x_y_z_GPa": [74.2, 39.8, 25.4], "linear_compressibilities_along_x_y_z_per_TPa": [9.48, 2.5, 16.3], "longitudinal_sound_speed_km_per_s": 3.99, "transverse_sound_speed_km_per_s": 2.34, "mean_sound_speed_km_per_s": 2.6, "debye_temperature_K": 311, "minimum_lattice_thermal_conductivity_W_per_m_K": 0.78}, "structure": {"cell": {"a": 4.878, "b": 8.441, "c": 7.135, "beta": 110.01}, "sites": [["Ti", "2a", 0, 0, 0], ["Te", "4e", 0.3959, 0.1486, 0.6835], ["O", "4e", 0.1092, 0.0655, 0.7733], ["O", "4e", 0.2851, 0.1379, 0.1847], ["O", "4e", 0.2999, 0.668, 0.5708]], "relaxed_in": "r²SCAN", "starting_structure": "a guess, made by putting other elements into another crystal's structure, and relaxing or resizing it with learned potentials"}, "ground_state": {"method": "r²SCAN", "program": "dft", "energy_above_hull_meV_per_atom": 25, "magnetic_order": "none"}, "notes_on_the_results": {"notes": ["The crystal is so anisotropic that its polycrystal's shear modulus, and what follows from that, is only a rough guide."]}, "run_times": {"this_property": ["r²SCAN relaxation in a fixed cell for the elastic constants, 9 runs (18 atoms, 72 k-points): from 7 s (1 step) to 31 s (6 steps) on 16 vCPUs (AMD EPYC), summing to 2.8 min."]}}